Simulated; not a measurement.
{"material": "Im-3m Nb(110) on I4₁/amd HfSiO₄(110)", "family": "metals on semiconductors and insulators", "design": {"substrate": "HfSiO4", "film": "Nb", "fit": 1}, "method": "One abrupt interface between two stoichiometric slabs in vacuum, at 0 K, with the film strained to the substrate. Indices are on the axes of each space group's standard setting. Each crystal was relaxed beforehand in r²SCAN+rVV10 in VASP. The learned potential PET-MAD ranked its faces and endings, and with D3 chose the arrangement, and but for magnetic metals and some other magnets set the film's thinning and inner displacements and each slab's far face, which DFT holds as they are. r²SCAN+rVV10 in our DFT code (PAW, 480 eV, dipole correction) relaxed up to 6 Å on each side of the interface, and the same atoms of each slab alone, for up to three pairs of endings. The values are those of the pair with the highest work of separation less the cost of its two cuts, which is the potential's less what the bare slabs gain in DFT. Band edges are those of the unstrained bulk crystals in HSE06, plus any spin–orbit shift from r²SCAN in VASP, lined up by the atoms' potentials in each slab's middle, and followed to the interface along any field there.", "check_against_measurements": {"summary": "The barriers were compared with published measurements on 249 pairs, whatever face was measured and with a pair's two barriers related by its measured gap, and were 0.45 eV off for electrons and 0.53 for holes (root mean square), with the largest misses on wide gaps. Their differences between two substrates under one metal beat predicting none, though for electrons only narrowly without the gaps of over 5 eV, but those between two metals on one substrate didn't: they were 0.44 eV off against 0.38, though 70% of those measured at 0.2 eV or more had the right sign. The works were compared with those of 62 pairs, mostly from liquid drops on ceramics or glass and then raised by 28% (the median by which the solid metals' calculated surface energies exceed their liquids' measured surface tensions), and were 0.76 J/m² too high on average, most of all on nitrides, SiC and diamond, and their differences were worse than predicting none (1.04 against 0.54 J/m²). The dipole is unchecked. Where two metals' barriers were calculated to differ by 0.65 eV or more, the measured difference was typically a third of that, so a ranking of metals is the calculation's, and may not hold in real contacts. The 25 electron barriers that were calculated at 0.6 eV or less, with 1.5 eV or more for holes, were 0.5 eV too low on average. About a fifth of the library was added after this comparison: most of its magnets, ordered alloys and semimetals, every crystal of over 24 atoms, and those with Pr, Nd or a noble gas. Eleven electron barriers with those metals, seven of them Cr's, were then 0.77 eV off, or 0.43 without Cr on BN, which was 2.2 eV too low. Three more were stopped unfinished.", "properties": {"electron barrier": {"bar": "missed, with an error in a change of substrate of 0.63 eV, against a bar of 0.40 and 1.31 for predicting no change", "least_change_taken_as_resolved": "0.65 eV"}, "hole barrier": {"bar": "missed, with an error in a change of substrate of 0.80 eV, against a bar of 0.40 and 1.71 for predicting no change", "least_change_taken_as_resolved": "0.8 eV"}}, "failed": {"a barrier's change between two metals on one substrate": "an error of 0.44 eV, against a bar of 0.40 and 0.38 for predicting no change", "work of separation": "an error in a change of 1.04 J/m², against a bar of 0.45 and 0.54 for predicting no change"}}, "known_limit": "Against measurements of liquid metals on crystals with a gap, this method's works of separation did worse than predicting no change. They are those of ideal, clean faces, and can be many times the measured ones, above all on diamond, SiC and nitrides.", "warnings": ["Nothing tests how far the two crystals would react in time, or whether this interface could be grown. Other faces, endings or oxygen contents can give very different values."], "substrate": {"formula": "HfSiO4", "space_group": "I4_1/amd", "lattice_lengths_A": [6.557, 6.557, 5.963], "face": "(110)", "cells_in_the_ending": 1, "outer_planes_before_relaxing": "O₂, HfSi at 0.9 Å, O₂ at 1.7 Å, O₂ at 2.3 Å", "on_the_relaxed_bare_face": "each element's outermost atom lies at a depth of 0.0 Å for O, 0.8 Å for Si and 1.0 Å for Hf", "hse06_gap_eV": 7.29, "r2scan_rvv10_gap_without_spin_orbit_coupling_eV": 6.06, "spin_orbit_coupling_included": true, "bare_ionisation_energy_eV": 9.47, "bare_electron_affinity_eV": 2.18}, "film": {"formula": "Nb", "space_group": "Im-3m", "lattice_lengths_A": [3.294, 3.294, 3.294], "face": "(110)", "cells_in_the_ending": 1, "outer_planes_before_relaxing": "Nb, Nb at 2.3 Å", "note": "The lattice lengths are the unstrained crystal's, and the bare levels the strained film's.", "bare_work_function_eV": 4.64}, "fit": "7 cells of Nb(110) on 2 of HfSiO₄(110), with [1-1-3] along [1-1-1], in 55.3 Å² and 131 atoms; the film is strained by +2.1% and +0.8% in the plane and −2.3% along its normal", "values": {"electron_barrier_eV": 1.95, "hole_barrier_eV": 5.34, "work_of_separation_J_per_m2": 1.71, "shortest_distance_across_A": 2.29, "interface_dipole_eV": 0.52}, "standard_errors": {}, "definitions": {"electron_barrier_eV": "The substrate's conduction edge less the Fermi level.", "hole_barrier_eV": "The Fermi level less the substrate's valence edge.", "work_of_separation_J_per_m2": "The energy to part the interface into two relaxed slabs, with the film still strained.", "shortest_distance_across_A": "The shortest distance between an atom of the substrate and one of the film.", "interface_dipole_eV": "How far joining raises the film's levels against the substrate's, from where a common vacuum level puts them."}, "search": ["the learned potential PET-MAD, with D3's dispersion, relaxed 32 placings, and has a work of separation of 1.83 J/m² for this one", "HfSiO₄ ends, before relaxing and in one cell of its face, in O₂, HfSi at 0.9 Å, O₂ at 1.7 Å, O₂ at 2.3 Å"], "other_endings": [], "bonding": "shortest distance across 2.29 Å (Nb–O, the film's atom first); contacts within 1.17 times their covalent radii and 0.7 Å of both atoms' shortest: Nb–O 18.1 per nm² at 2.29–2.46 Å, Nb–Si 3.6 per nm² at 2.83 Å, Nb–Hf 7.2 per nm² at 3.04–3.13 Å", "structure": {"cell_A": [[5.512, 0.0, 0.0], [0.937, 10.03, 0.0], [0.0, 0.0, 43.2]], "symbols": "O O Hf Si O O O O Hf Si O O O O Hf Si O O O O Hf Si O O O O Hf Si O O O O Hf Si O O O O Hf Si O O O O Hf Si O O O O Hf Si O O O O Hf Si O O O O Hf Si O O O O Hf Si O O O O Hf Si O O O O Hf Si O O O O Hf Si O O O O Hf Si O O Nb Nb Nb Nb Nb Nb Nb Nb Nb Nb Nb Nb Nb Nb Nb Nb Nb Nb Nb Nb Nb Nb Nb Nb Nb Nb Nb Nb Nb Nb Nb Nb Nb Nb Nb", "substrate_atoms": 96, "positions_from_the_learned_potential_A": [[4.17, 1.08, 7.19], [4.59, 3.93, 7.18], [3.69, 10.03, 8.23], [4.37, 2.51, 7.97], [3.02, 2.21, 8.92], [5.7, 2.81, 8.94], [1.32, 0.43, 9.62], [1.9, 4.59, 9.63], [1.61, 2.51, 10.44], [5.51, 0.0, 10.47], [5.38, 1.36, 11.33], [3.36, 3.65, 11.33], [0.61, 3.65, 11.92], [2.62, 1.36, 11.92], [4.37, 2.51, 12.78], [2.76, -0.0, 12.78], [4.68, 4.57, 13.64], [4.06, 0.44, 13.64], [2.92, 2.95, 14.24], [0.31, 2.07, 14.24], [5.51, -0.0, 15.1], [1.61, 2.51, 15.1], [1.47, 3.88, 15.96], [1.75, 1.14, 15.96], [4.51, 1.14, 16.56], [4.23, 3.88, 16.56], [2.76, -0.0, 17.42], [4.37, 2.51, 17.42], [3.06, 2.07, 18.28], [5.67, 2.95, 18.28], [1.3, 0.44, 18.88], [1.92, 4.57, 18.88], [1.61, 2.51, 19.74], [5.51, -0.0, 19.74], [5.38, 1.35, 20.62], [3.37, 3.67, 20.64], [0.6, 3.65, 21.25], [2.62, 1.37, 21.23], [4.39, 2.5, 22.04], [3.69, 10.03, 22.06], [4.72, 4.58, 23.03], [4.04, 0.46, 22.95], [2.96, 2.94, 23.54], [0.37, 2.05, 23.54], [6.45, 10.03, 24.36], [1.7, 2.39, 24.39], [1.61, 3.65, 25.45], [1.81, 1.01, 25.29], [1.88, 6.09, 7.19], [2.3, 8.94, 7.18], [5.98, 5.01, 8.23], [2.08, 7.52, 7.97], [0.73, 7.23, 8.92], [3.42, 7.83, 8.94], [4.54, 5.44, 9.62], [5.12, 9.61, 9.63], [4.84, 7.52, 10.44], [3.22, 5.02, 10.47], [3.09, 6.38, 11.33], [1.07, 8.67, 11.33], [3.83, 8.67, 11.92], [5.84, 6.38, 11.92], [2.08, 7.52, 12.78], [5.98, 5.02, 12.78], [2.39, 9.59, 13.64], [1.77, 5.46, 13.64], [6.14, 7.96, 14.24], [3.53, 7.08, 14.24], [3.22, 5.02, 15.1], [4.84, 7.52, 15.1], [4.7, 8.89, 15.96], [4.98, 6.15, 15.96], [2.22, 6.15, 16.56], [1.94, 8.89, 16.56], [5.98, 5.02, 17.42], [2.08, 7.52, 17.42], [0.78, 7.08, 18.28], [3.38, 7.96, 18.28], [4.53, 5.46, 18.88], [5.15, 9.59, 18.88], [4.84, 7.52, 19.74], [3.22, 5.02, 19.74], [3.08, 6.36, 20.64], [1.07, 8.68, 20.62], [3.83, 8.66, 21.23], [5.85, 6.38, 21.25], [2.06, 7.52, 22.04], [0.47, 5.01, 22.11], [2.41, 9.57, 22.94], [1.72, 5.44, 23.03], [6.08, 7.98, 23.55], [3.49, 7.09, 23.54], [3.23, 5.01, 24.38], [4.75, 7.64, 24.39], [4.64, 9.02, 25.28], [4.83, 6.37, 25.45], [2.96, 6.44, 36.02], [1.45, 7.15, 33.84], [2.96, 6.43, 31.54], [1.49, 7.14, 29.31], [3.03, 6.4, 27.1], [2.44, 9.31, 36.02], [6.44, 10.02, 33.84], [2.44, 9.3, 31.54], [6.44, 10.02, 29.27], [2.47, 9.29, 26.97], [0.98, 2.14, 36.02], [4.99, 2.86, 33.84], [0.98, 2.14, 31.54], [4.94, 2.87, 29.3], [0.81, 2.06, 27.06], [5.97, 5.01, 36.02], [4.47, 5.72, 33.84], [5.98, 5.0, 31.54], [4.5, 5.72, 29.24], [5.97, 5.01, 26.86], [5.46, 7.88, 36.02], [3.95, 8.59, 33.84], [5.46, 7.87, 31.54], [3.98, 8.61, 29.22], [5.62, 7.96, 27.06], [4.0, 0.71, 36.02], [2.49, 1.42, 33.84], [4.0, 0.7, 31.54], [2.46, 1.41, 29.22], [3.96, 0.74, 26.96], [3.48, 3.58, 36.02], [1.97, 4.29, 33.84], [3.48, 3.57, 31.54], [1.94, 4.29, 29.24], [3.4, 3.63, 27.1]], "relaxed_positions_A": [[4.17, 1.08, 7.19], [4.59, 3.93, 7.18], [3.69, 10.03, 8.23], [4.37, 2.51, 7.97], [3.02, 2.21, 8.92], [5.7, 2.81, 8.94], [1.32, 0.43, 9.62], [1.9, 4.59, 9.63], [1.61, 2.51, 10.44], [5.51, 0.0, 10.47], [5.38, 1.36, 11.33], [3.36, 3.65, 11.33], [0.61, 3.65, 11.92], [2.62, 1.36, 11.92], [4.37, 2.51, 12.78], [2.76, 0.0, 12.78], [4.68, 4.57, 13.64], [4.06, 0.44, 13.64], [2.92, 2.95, 14.24], [0.31, 2.07, 14.24], [5.51, 0.0, 15.1], [1.61, 2.51, 15.1], [1.47, 3.88, 15.96], [1.75, 1.14, 15.96], [4.51, 1.14, 16.56], [4.23, 3.88, 16.56], [2.76, 0.0, 17.42], [4.37, 2.51, 17.42], [3.06, 2.07, 18.28], [5.67, 2.95, 18.28], [1.3, 0.44, 18.88], [1.92, 4.57, 18.88], [1.61, 2.51, 19.74], [5.51, 0.0, 19.74], [5.37, 1.37, 20.59], [3.37, 3.65, 20.61], [0.61, 3.66, 21.21], [2.61, 1.37, 21.19], [4.39, 2.51, 22.06], [3.69, 10.03, 22.05], [4.72, 4.57, 23.0], [4.04, 0.47, 22.92], [2.95, 2.94, 23.51], [0.38, 2.04, 23.5], [6.45, 10.03, 24.36], [1.7, 2.39, 24.37], [1.62, 3.65, 25.43], [1.78, 1.01, 25.26], [1.88, 6.09, 7.19], [2.3, 8.94, 7.18], [5.98, 5.01, 8.23], [2.08, 7.52, 7.97], [0.73, 7.23, 8.92], [3.42, 7.83, 8.94], [4.54, 5.44, 9.62], [5.12, 9.61, 9.63], [4.84, 7.52, 10.44], [3.22, 5.02, 10.47], [3.09, 6.38, 11.33], [1.07, 8.67, 11.33], [3.83, 8.67, 11.92], [5.84, 6.38, 11.92], [2.08, 7.52, 12.78], [5.98, 5.02, 12.78], [2.39, 9.59, 13.64], [1.77, 5.46, 13.64], [6.14, 7.96, 14.24], [3.53, 7.08, 14.24], [3.22, 5.02, 15.1], [4.84, 7.52, 15.1], [4.7, 8.89, 15.96], [4.98, 6.15, 15.96], [2.22, 6.15, 16.56], [1.94, 8.89, 16.56], [5.98, 5.02, 17.42], [2.08, 7.52, 17.42], [0.78, 7.08, 18.28], [3.38, 7.96, 18.28], [4.53, 5.46, 18.88], [5.15, 9.59, 18.88], [4.84, 7.52, 19.74], [3.22, 5.02, 19.74], [3.08, 6.38, 20.61], [1.08, 8.66, 20.59], [3.84, 8.66, 21.19], [5.84, 6.37, 21.21], [2.06, 7.52, 22.06], [0.47, 5.01, 22.09], [2.41, 9.56, 22.92], [1.73, 5.46, 23.0], [6.07, 7.99, 23.49], [3.5, 7.09, 23.51], [3.22, 5.02, 24.4], [4.75, 7.64, 24.36], [4.67, 9.03, 25.25], [4.82, 6.39, 25.43], [2.96, 6.46, 36.04], [1.45, 7.17, 33.86], [2.96, 6.45, 31.56], [1.48, 7.14, 29.33], [3.0, 6.44, 27.09], [2.44, 9.32, 36.04], [6.44, 10.03, 33.86], [2.44, 9.31, 31.56], [6.44, 10.03, 29.32], [2.42, 9.35, 27.02], [0.98, 2.16, 36.04], [4.99, 2.87, 33.86], [0.98, 2.15, 31.56], [4.96, 2.89, 29.33], [0.81, 2.09, 27.04], [5.97, 5.02, 36.04], [4.47, 5.74, 33.86], [5.97, 5.02, 31.56], [4.49, 5.73, 29.27], [5.97, 5.02, 26.89], [5.45, 7.89, 36.04], [3.95, 8.6, 33.86], [5.45, 7.88, 31.56], [3.95, 8.58, 29.27], [5.61, 7.94, 27.04], [4.0, 0.72, 36.04], [2.49, 1.44, 33.86], [4.0, 0.72, 31.56], [2.48, 1.46, 29.27], [4.01, 0.69, 27.01], [3.48, 3.59, 36.04], [1.97, 4.3, 33.86], [3.48, 3.58, 31.56], [1.94, 4.31, 29.27], [3.43, 3.6, 27.09]], "largest_force_eV_per_A": 0.055}, "run_times": ["structure search with the learned potential PET-MAD and D3 (131 atoms): 322 s on 16 vCPUs (AMD EPYC).", "r²SCAN+rVV10 potentials and edges of a bulk crystal in our DFT code (12 atoms): 7 s on 16 vCPUs (AMD EPYC).", "HSE06 band edges of a bulk crystal in our DFT code (12 atoms): 29 s on 16 vCPUs (Intel Xeon).", "r²SCAN+rVV10 relaxation of a slab in our DFT code, 3 runs (35 to 131 atoms): 20 to 553 s each on 16 vCPUs (AMD EPYC).", "r²SCAN+rVV10 single point of a slab in our DFT code, 3 runs (35 to 131 atoms): 25 to 406 s each on 16 vCPUs (AMD EPYC)."]}